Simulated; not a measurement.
{"subject": "Diffusion of Ge along the Σ11 (113)[1-10] symmetric tilt boundary of Rh (fcc)", "series": ["Solutes and the host's own atoms diffusing along the Σ11 (113)[1-10] symmetric tilt boundary of Rh (fcc), in which the moving element changes", "Diffusion of Ge along grain boundaries of Rh (fcc), in which the boundary changes", "Diffusion of Ge along the Σ11 (113)[1-10] symmetric tilt boundary of metals, in which the host changes"], "method": "Plane-wave PAW r²SCAN, at a cutoff of 450 eV, with no spin–orbit coupling, zero-point energy, tunnelling or entropy. The periodic cell has 168 sites and one defect, 8.9 Å from its images. Its size is fixed, as are the atoms at its second boundary, 13.9 Å away. The perfect crystal's cell has 108 sites, and meshes that are about as dense. A learned potential proposed the defect's forms and the hops between them, some of several atoms at once, within about 4.5 Å of the boundary. An optimiser of ours then relaxed on r²SCAN's forces the forms that might be lowest, and the forms and saddles of the lowest routes, aiming at 0.03 eV/Å, on 5 k-points and with a Gaussian smearing of 0.25 eV. Those runs had no spin. Hops in which atoms pass from site to site in a ring round the cell were left out. Each relaxed hop was traced from end to end, in steps that move no atom by more than about 1 Å, so a short one may have no points but its ends and its top. No frequencies were calculated. Each energy is a single point on 24 k-points, with a search for lower electronic states, extrapolated from a smearing of 0.15 eV. There the program solves a few k-points and interpolates to the rest, and the search's trials take a coarser mesh. The other methods are such single points on r²SCAN's deciding structures, on 24 k-points, scaled to their own volume of Rh: PBEsol (360 eV, lengths × 0.9943) and RPBE (360 eV, lengths × 1.0142). Lengths, charges and moments are r²SCAN's. A route is a chain of hops that carries Ge on without end, at least partly along the named direction, and its migration barrier is its highest point over that defect's lowest form. A guest and its vacancy or extra atom travel together, within about half the cell's width, so routes on which they part are left out. Each activation energy counts from the lowest state in its own cell, so where the boundary binds the mover it can have a higher one than the crystal and still carry more. An activation energy adds the cost of forming that defect from the lowest state of Ge in the same cell, with the host's atoms taken from or given to the perfect crystal.", "known_errors": "In random cases without a gap, a second search, twice as hard and on another potential, changed the easiest direction's value by 0.03 eV on average (2% of the mean value), and by over 0.1 eV in 4 of 32, and the other direction's by 0.02 eV on average (1% of the mean value), and by over 0.1 eV in 3 of 32. In tests, mostly of metals' grain boundaries, a new search in a cell of about twice the area changed the easiest direction's value by 0.15 eV on average (8% of the mean value), and by over 0.1 eV in 7 of 12, and the other direction's by 0.13 eV on average (6% of the mean value), and by over 0.1 eV in 3 of 11. One ordered boundary or interface at 0 K isn't a real one, which is more disordered and has many routes.", "lab_check": "This sort missed its lab check, of activation energies in metals. Differences between guests in one metal were off by 0.41 eV, or 148% of their measured size. Differences between metals' self-diffusion were off by 0.50 eV, or 54% of their measured size. Most guests' measurements are of the triple product, which includes segregation, and were compared with the route's top over the guest in the perfect crystal. The median of three of our higher-energy boundaries stood for a polycrystal. Each was taken in its easiest direction, though a real polycrystal needs the harder ones too.", "clean_boundary": {"method": "r²SCAN", "crystal": "fcc", "sigma": 11, "disorientation_deg": 50.48, "energy_J_m2": 0.515, "excess_volume_A": 0.12, "work_of_separation_J_m2": 4.86, "roomiest_hole_radius_A": 2.05, "roomiest_hole_radius_in_the_bulk_A": 1.9, "repeat_in_coincidence_cells": 1, "found_by": "A search of 3,020 trials on interatomic potentials, ranked by the learned PET-MAD, varied the grains' slide, the boundary's number of atoms and its repeat, at the crystal's composition. r²SCAN relaxed the lowest candidates, and this is the lowest of those that ended soundly, or the simplest that ties with it."}, "in_the_perfect_crystal": [{"defect": "Ge on a site", "searched": {"PET-MAD": {"starts": 5, "forms": 1}, "r²SCAN": {"forms": 1}}, "forms": [{"form": "A", "Ge": {"neighbours_A": {"Rh": [2.68, 2.68, 2.68, 2.68, 2.68, 2.68, 2.68, 2.68, 2.68, 2.68, 2.68, 2.69]}, "next_atom_beyond_those_A": 3.8, "Voronoi_volume_A3": 13.7, "from_the_nearest_Rh_site_A": 0.0, "Bader_charge_e": 0.46}, "over_the_lowest_form_eV": {"r²SCAN": 0.0}}], "lowest_form_over_the_lowest_state_of_Ge_here_eV": {"r²SCAN": 0.0, "PBEsol": 0.0, "RPBE": 0.0}}, {"defect": "Ge in place of Rh, with one Rh vacancy", "searched": {"PET-MAD": {"starts": 20, "forms": 5, "paths": 13}, "r²SCAN": {"forms": 1, "paths": 2}}, "forms": [{"form": "A", "Ge": {"neighbours_A": {"Rh": [2.61, 2.61, 2.61, 2.61, 2.68, 2.68, 2.74, 2.74, 2.74, 2.74, 2.78]}, "next_atom_beyond_those_A": 3.7, "Voronoi_volume_A3": 14.8, "from_the_nearest_Rh_site_A": 0.11, "Bader_charge_e": 0.45}, "emptiest_Rh_site_before_it_was_emptied": {"neighbours_A": {"Rh": [2.69, 2.69, 2.69, 2.69, 2.69, 2.69, 2.69, 2.69, 2.69, 2.69, 2.69, 2.69]}, "next_atom_beyond_those_A": 3.8, "Voronoi_volume_A3": 13.7}, "nearest_atom_to_that_site_now_A": 2.58, "Ge_to_that_A": 2.58, "over_the_lowest_form_eV": {"r²SCAN": 0.0}}], "lowest_form_over_the_lowest_state_of_Ge_here_eV": {"r²SCAN": 1.6, "PBEsol": 1.81, "RPBE": 1.49}, "main_hops": [{"hop": 1, "between_forms": ["A", "A"], "atoms_that_move_A": [["Ge", 2.47]], "Ge_at_the_top": {"neighbours_A": {"Rh": [2.38, 2.38, 2.38, 2.38]}, "next_atom_beyond_those_A": 2.97, "Voronoi_volume_A3": 16.8, "Bader_charge_e": 0.61}, "top_over_its_two_ends_eV": {"r²SCAN": [0.44, 0.44]}, "top_over_the_lowest_form_eV": {"r²SCAN": 0.44}}, {"hop": 2, "between_forms": ["A", "A"], "atoms_that_move_A": [["Rh", 2.61]], "Rh_at_the_top": {"neighbours_A": {"Ge": [2.36], "Rh": [2.46, 2.48, 2.62, 2.77, 2.77]}, "next_atom_beyond_those_A": 3.12, "Voronoi_volume_A3": 17.3, "Bader_charge_e": -0.04}, "top_over_its_two_ends_eV": {"r²SCAN": [1.48, 1.48]}, "top_over_the_lowest_form_eV": {"r²SCAN": 1.48}}], "lowest_route_in_any_direction": {"hops_in_a_repeat": 4, "repeat_A": 2.69, "highest_hop": 2, "migration_barrier_eV": {"r²SCAN": 1.48, "PBEsol": 1.63, "RPBE": 1.37}}}, {"defect": "Ge as an interstitial, or on a site beside an interstitial Rh atom", "not_calculated": "The learned potential put this defect's forms, and any routes that it found, over 1 eV above another's."}], "at_the_boundary": [{"defect": "Ge on a site", "searched": {"PET-MAD": {"starts": 20, "forms": 4}, "r²SCAN": {"forms": 3}}, "forms": [{"form": "A", "Ge": {"height_A": 1.28, "neighbours_A": {"Rh": [2.47, 2.63, 2.63, 2.63, 2.64, 2.64, 2.69, 2.69, 2.76, 2.76, 2.78]}, "next_atom_beyond_those_A": 3.72, "Voronoi_volume_A3": 13.9, "from_the_nearest_Rh_site_A": 0.02, "Bader_charge_e": 0.47}, "over_the_lowest_form_eV": {"r²SCAN": 0.0}}], "lowest_form_over_the_lowest_state_of_Ge_here_eV": {"r²SCAN": 0.0, "PBEsol": 0.0, "RPBE": 0.0}}, {"defect": "Ge in place of Rh, with one Rh vacancy", "searched": {"PET-MAD": {"starts": 103, "forms": 75, "paths": 228}, "r²SCAN": {"forms": 10, "paths": 9}}, "forms": [{"form": "A", "Ge": {"height_A": 1.3, "neighbours_A": {"Rh": [2.46, 2.55, 2.56, 2.62, 2.66, 2.67, 2.71, 2.77, 2.77, 2.81]}, "next_atom_beyond_those_A": 3.57, "Voronoi_volume_A3": 15.1, "from_the_nearest_Rh_site_A": 0.09, "Bader_charge_e": 0.47}, "emptiest_Rh_site_before_it_was_emptied": {"height_A": 1.27, "neighbours_A": {"Rh": [2.53, 2.65, 2.65, 2.65, 2.65, 2.66, 2.69, 2.69, 2.74, 2.74, 2.74]}, "next_atom_beyond_those_A": 3.69, "Voronoi_volume_A3": 14.1}, "nearest_atom_to_that_site_now_A": 2.41, "Ge_to_that_A": 2.6, "over_the_lowest_form_eV": {"r²SCAN": 0.0}}, {"form": "B", "Ge": {"height_A": 0.97, "neighbours_A": {"Rh": [2.39, 2.43, 2.51, 2.51, 2.52, 2.82, 2.82]}, "next_atom_beyond_those_A": 3.15, "Voronoi_volume_A3": 16.4, "from_the_nearest_Rh_site_A": 1.38, "Bader_charge_e": 0.54}, "emptiest_Rh_site_before_it_was_emptied": {"height_A": 1.27, "neighbours_A": {"Rh": [2.53, 2.65, 2.65, 2.65, 2.65, 2.66, 2.69, 2.69, 2.74, 2.74, 2.74]}, "next_atom_beyond_those_A": 3.69, "Voronoi_volume_A3": 14.1}, "nearest_atom_to_that_site_now_A": 1.38, "Ge_to_that_A": 1.38, "over_the_lowest_form_eV": {"r²SCAN": 0.09}}, {"form": "C", "Ge": {"height_A": 0.99, "neighbours_A": {"Rh": [2.58, 2.6, 2.6, 2.68, 2.68, 2.74, 2.75, 2.77, 2.86, 2.86]}, "next_atom_beyond_those_A": 3.51, "Voronoi_volume_A3": 16.4, "from_the_nearest_Rh_site_A": 0.28, "Bader_charge_e": 0.46}, "emptiest_Rh_site_before_it_was_emptied": {"height_A": 1.27, "neighbours_A": {"Rh": [2.53, 2.65, 2.65, 2.65, 2.65, 2.66, 2.69, 2.69, 2.74, 2.74, 2.74]}, "next_atom_beyond_those_A": 3.69, "Voronoi_volume_A3": 14.1}, "nearest_atom_to_that_site_now_A": 2.25, "Ge_to_that_A": 2.25, "over_the_lowest_form_eV": {"r²SCAN": 0.14}}, {"form": "D", "Ge": {"height_A": 1.27, "neighbours_A": {"Rh": [2.46, 2.6, 2.63, 2.63, 2.64, 2.64, 2.66, 2.7, 2.75, 2.77, 2.77]}, "next_atom_beyond_those_A": 3.71, "Voronoi_volume_A3": 13.8, "from_the_nearest_Rh_site_A": 0.02, "Bader_charge_e": 0.47}, "emptiest_Rh_site_before_it_was_emptied": {"height_A": 1.27, "neighbours_A": {"Rh": [2.53, 2.65, 2.65, 2.65, 2.65, 2.66, 2.69, 2.69, 2.74, 2.74, 2.74]}, "next_atom_beyond_those_A": 3.69, "Voronoi_volume_A3": 14.1}, "nearest_atom_to_that_site_now_A": 2.37, "Ge_to_that_A": 3.69, "over_the_lowest_form_eV": {"r²SCAN": 0.17}}, {"form": "E", "Ge": {"height_A": 0.05, "neighbours_A": {"Rh": [2.57, 2.62, 2.63, 2.68, 2.69, 2.73, 2.73, 2.82, 2.82, 2.84, 2.84]}, "next_atom_beyond_those_A": 3.73, "Voronoi_volume_A3": 15.3, "from_the_nearest_Rh_site_A": 0.12, "Bader_charge_e": 0.4}, "emptiest_Rh_site_before_it_was_emptied": {"height_A": 1.27, "neighbours_A": {"Rh": [2.53, 2.65, 2.65, 2.65, 2.65, 2.66, 2.69, 2.69, 2.74, 2.74, 2.74]}, "next_atom_beyond_those_A": 3.69, "Voronoi_volume_A3": 14.1}, "nearest_atom_to_that_site_now_A": 2.36, "Ge_to_that_A": 2.62, "over_the_lowest_form_eV": {"r²SCAN": 0.37}}, {"form": "F", "Ge": {"height_A": 1.28, "neighbours_A": {"Rh": [2.45, 2.6, 2.6, 2.64, 2.64, 2.67, 2.67, 2.67, 2.8, 2.81]}, "next_atom_beyond_those_A": 3.7, "Voronoi_volume_A3": 15.1, "from_the_nearest_Rh_site_A": 0.05, "Bader_charge_e": 0.46}, "emptiest_Rh_site_before_it_was_emptied": {"height_A": 0.0, "neighbours_A": {"Rh": [2.69, 2.69, 2.72, 2.72, 2.72, 2.72, 2.74, 2.74, 2.74, 2.74, 2.74, 2.74]}, "next_atom_beyond_those_A": 3.84, "Voronoi_volume_A3": 14.5}, "nearest_atom_to_that_site_now_A": 2.67, "Ge_to_that_A": 2.7, "over_the_lowest_form_eV": {"r²SCAN": 0.4}}, {"form": "G", "Ge": {"height_A": 0.09, "neighbours_A": {"Rh": [2.59, 2.61, 2.65, 2.71, 2.72, 2.73, 2.74, 2.78, 2.78, 2.82, 2.87]}, "next_atom_beyond_those_A": 3.67, "Voronoi_volume_A3": 15.5, "from_the_nearest_Rh_site_A": 0.13, "Bader_charge_e": 0.4}, "emptiest_Rh_site_before_it_was_emptied": {"height_A": 2.33, "neighbours_A": {"Rh": [2.65, 2.65, 2.66, 2.69, 2.69, 2.7, 2.7, 2.7, 2.71, 2.71, 2.72, 2.72]}, "next_atom_beyond_those_A": 3.78, "Voronoi_volume_A3": 13.8}, "nearest_atom_to_that_site_now_A": 2.58, "Ge_to_that_A": 2.6, "over_the_lowest_form_eV": {"r²SCAN": 0.56}}], "lowest_form_over_the_lowest_state_of_Ge_here_eV": {"r²SCAN": 1.32, "PBEsol": 1.5, "RPBE": 1.21}, "main_hops": [{"hop": 1, "between_forms": ["A", "B"], "atoms_that_move_A": [["Ge", 1.31]], "Ge_at_the_top": {"height_A": 1.1, "neighbours_A": {"Rh": [2.42, 2.43, 2.44, 2.48]}, "next_atom_beyond_those_A": 2.77, "Voronoi_volume_A3": 16.3, "Bader_charge_e": 0.53}, "top_over_its_two_ends_eV": {"r²SCAN": [0.15, 0.06]}, "top_over_the_lowest_form_eV": {"r²SCAN": 0.15}}, {"hop": 2, "between_forms": ["E", "F"], "atoms_that_move_A": [["Ge", 2.58]], "Ge_at_the_top": {"height_A": 0.69, "neighbours_A": {"Rh": [2.28, 2.38, 2.39]}, "next_atom_beyond_those_A": 2.88, "Voronoi_volume_A3": 17.9, "Bader_charge_e": 0.59}, "top_over_its_two_ends_eV": {"r²SCAN": [0.49, 0.46]}, "top_over_the_lowest_form_eV": {"r²SCAN": 0.86}}, {"hop": 3, "between_forms": ["C", "D"], "atoms_that_move_A": [["Rh", 2.62]], "Rh_at_the_top": {"height_A": 1.05, "neighbours_A": {"Rh": [2.46, 2.51, 2.56, 2.56, 2.67, 2.9, 2.95], "Ge": [2.64]}, "next_atom_beyond_those_A": 3.21, "Voronoi_volume_A3": 16.4, "Bader_charge_e": 0.01}, "top_over_its_two_ends_eV": {"r²SCAN": [0.94, 0.92]}, "top_over_the_lowest_form_eV": {"r²SCAN": 1.08}}, {"hop": 4, "between_forms": ["one that isn't listed", "G"], "atoms_that_move_A": [["Rh", 2.57]], "Rh_at_the_top": {"height_A": 1.56, "neighbours_A": {"Ge": [2.37], "Rh": [2.49, 2.53, 2.66, 2.79, 2.79, 2.9]}, "next_atom_beyond_those_A": 3.08, "Voronoi_volume_A3": 17.0, "Bader_charge_e": -0.08}, "top_over_the_lowest_form_eV": {"r²SCAN": 1.53}}, {"hop": 5, "between_forms": ["E", "G"], "atoms_that_move_A": [["Rh", 2.55]], "Rh_at_the_top": {"height_A": 1.44, "neighbours_A": {"Ge": [2.35], "Rh": [2.46, 2.48, 2.7, 2.7, 2.77]}, "next_atom_beyond_those_A": 3.21, "Voronoi_volume_A3": 17.3, "Bader_charge_e": -0.06}, "top_over_its_two_ends_eV": {"r²SCAN": [1.2, 1.01]}, "top_over_the_lowest_form_eV": {"r²SCAN": 1.57}}], "lowest_route_along_[1-10]": {"hops_in_a_repeat": 6, "repeat_A": {"[1-10]": 2.69, "[33-2]": 0.0}, "highest_hop": 3, "migration_barrier_eV": {"r²SCAN": 1.08, "PBEsol": 1.13, "RPBE": 1.0}}, "lowest_route_along_[33-2]": {"hops_in_a_repeat": 8, "repeat_A": {"[1-10]": 1.34, "[33-2]": 4.46}, "highest_hop": 5, "migration_barrier_eV": {"r²SCAN": 1.57, "PBEsol": 1.75, "RPBE": 1.48}}}, {"defect": "Ge as an interstitial, or on a site beside an interstitial Rh atom", "searched": {"PET-MAD": {"starts": 123, "forms": 21, "paths": 388}, "r²SCAN": {"forms": 4, "paths": 6, "further_tops_looked_at": 6}}, "forms": [{"form": "A", "Ge": {"height_A": 0.0, "neighbours_A": {"Rh": [2.28, 2.28, 2.31, 2.31, 2.31, 2.31, 2.6, 2.6]}, "next_atom_beyond_those_A": 3.01, "Voronoi_volume_A3": 10.9, "from_the_nearest_Rh_site_A": 1.96, "Bader_charge_e": 0.62}, "over_the_lowest_form_eV": {"r²SCAN": 0.0}}, {"form": "B", "Ge": {"height_A": 0.0, "neighbours_A": {"Rh": [2.23, 2.35, 2.35, 2.44, 2.64, 2.64, 2.7, 2.71]}, "next_atom_beyond_those_A": 3.12, "Voronoi_volume_A3": 13.2, "from_the_nearest_Rh_site_A": 0.63, "Bader_charge_e": 0.58}, "Rh_atom_farthest_off_a_site": {"height_A": 0.0, "neighbours_A": {"Ge": [2.23], "Rh": [2.32, 2.38, 2.38, 2.51, 2.51, 2.57, 2.57]}, "next_atom_beyond_those_A": 3.34, "Voronoi_volume_A3": 11.9, "from_the_nearest_Rh_site_A": 1.61}, "Ge_to_that_A": 2.23, "host_atoms_well_off_their_sites": 1, "over_the_lowest_form_eV": {"r²SCAN": 1.31}}, {"form": "C", "Ge": {"height_A": 1.1, "neighbours_A": {"Rh": [2.29, 2.31, 2.42, 2.46, 2.54, 2.61, 2.67, 2.86]}, "next_atom_beyond_those_A": 2.98, "Voronoi_volume_A3": 13.0, "from_the_nearest_Rh_site_A": 0.69, "Bader_charge_e": 0.59}, "Rh_atom_farthest_off_a_site": {"height_A": 0.77, "neighbours_A": {"Rh": [2.31, 2.37, 2.45, 2.5, 2.52, 2.61, 2.62, 2.67, 2.77]}, "next_atom_beyond_those_A": 3.39, "Voronoi_volume_A3": 12.8, "from_the_nearest_Rh_site_A": 1.34}, "Ge_to_that_A": 4.47, "host_atoms_well_off_their_sites": 2, "over_the_lowest_form_eV": {"r²SCAN": 1.56}}], "lowest_form_over_the_lowest_state_of_Ge_here_eV": {"r²SCAN": 2.13, "PBEsol": 2.39, "RPBE": 1.97}, "main_hops": [{"hop": 1, "between_forms": ["A", "B"], "atoms_that_move_A": [["Ge", 2.17], ["Rh", 1.71]], "Ge_at_the_top": {"height_A": 0.0, "neighbours_A": {"Rh": [2.21, 2.22]}, "next_atom_beyond_those_A": 2.48, "Voronoi_volume_A3": 13.2, "Bader_charge_e": 0.61}, "top_over_its_two_ends_eV": {"r²SCAN": [1.9, 0.59]}, "top_over_the_lowest_form_eV": {"r²SCAN": 1.9}}, {"hop": 2, "between_forms": ["B", "C"], "atoms_that_move_A": [["Ge", 2.13], ["Rh", 1.61], ["Rh", 1.58], ["Rh", 1.33]], "Ge_at_the_top": {"height_A": 0.82, "neighbours_A": {"Rh": [2.22, 2.23, 2.35, 2.37, 2.57, 2.59, 2.63]}, "next_atom_beyond_those_A": 2.83, "Voronoi_volume_A3": 12.4, "Bader_charge_e": 0.62}, "top_over_its_two_ends_eV": {"r²SCAN": [0.72, 0.46]}, "top_over_the_lowest_form_eV": {"r²SCAN": 2.03}}], "lowest_route_along_[1-10]": {"hops_in_a_repeat": 3, "repeat_A": {"[1-10]": 1.34, "[33-2]": 4.46}, "highest_hop": 2, "migration_barrier_eV": {"r²SCAN": 2.03, "PBEsol": 2.13, "RPBE": 1.84}}, "lowest_route_along_[33-2]": {"hops_in_a_repeat": 3, "repeat_A": {"[1-10]": 1.34, "[33-2]": 4.46}, "highest_hop": 2, "migration_barrier_eV": {"r²SCAN": 2.03, "PBEsol": 2.13, "RPBE": 1.84}}}], "result": {"in the perfect crystal": {"carried_in_r²SCAN_by": "Ge in place of Rh, with one Rh vacancy", "activation_energy_eV": {"r²SCAN": 3.08, "PBEsol": 3.45, "RPBE": 2.86}}, "along [1-10]": {"carried_in_r²SCAN_by": "Ge in place of Rh, with one Rh vacancy", "activation_energy_eV": {"r²SCAN": 2.4, "PBEsol": 2.63, "RPBE": 2.21}}, "along [33-2]": {"carried_in_r²SCAN_by": "Ge in place of Rh, with one Rh vacancy", "activation_energy_eV": {"r²SCAN": 2.89, "PBEsol": 3.25, "RPBE": 2.69}}, "segregation_energy_eV_negative_if_bound": {"r²SCAN": -0.3, "PBEsol": -0.32, "RPBE": -0.28}, "easiest_top_over_the_lowest_state_in_the_perfect_crystal_eV": {"r²SCAN": 2.1, "PBEsol": 2.32, "RPBE": 1.93}, "easiest_direction_less_the_perfect_crystal_eV": {"r²SCAN": -0.68, "PBEsol": -0.81, "RPBE": -0.65}, "agreement": "The methods agree on the sign. In r²SCAN, PBEsol and RPBE the activation energy is lower along the boundary. They span 0.16 eV, or 20% of the largest.", "with_the_segregation_energy_counted": {"about": "That difference plus the segregation energy is the change in the activation energy of the flux of Ge, while it's dilute and in equilibrium with the perfect crystal. A strongly bound one soon fills its sites, and then gains less.", "easiest_direction_less_the_perfect_crystal_eV": {"r²SCAN": -0.98, "PBEsol": -1.13, "RPBE": -0.93}, "agreement": "The methods agree on the sign. In r²SCAN, PBEsol and RPBE that flux has a lower activation energy along the boundary. They span 0.20 eV, or 18% of the largest."}, "log10_rates": {"about": "The common logarithm of (kT/h) exp(−E/kT), per second, with that activation energy as E. The prefactor is assumed, and entropies and correlation are left out, so it may be off by a few powers of ten.", "at_100_C": {"easiest direction": {"r²SCAN": -19.5, "PBEsol": -22.6, "RPBE": -17.0, "spread": 5.6}, "perfect crystal": {"r²SCAN": -28.7, "PBEsol": -33.7, "RPBE": -25.7, "spread": 8.0}}, "at_400_C": {"easiest direction": {"r²SCAN": -4.8, "PBEsol": -6.5, "RPBE": -3.4, "spread": 3.1}, "perfect crystal": {"r²SCAN": -9.9, "PBEsol": -12.7, "RPBE": -8.3, "spread": 4.4}}}}, "structures": {"of": "Ge in place of Rh, with one Rh vacancy, at the boundary, relaxed in r²SCAN", "cell_A": [[9.4061, 4.4566, 0.0], [0.0, 8.9132, 0.0], [0.0, 0.0, 27.7499]], "boundary_at_z_A": 13.87, "symbols": "Rh Rh Rh Rh Rh Rh Rh Rh Rh Rh Rh Rh Rh Rh Rh Rh Rh Rh Rh Rh Rh Rh Rh Rh Rh Rh Rh Rh Rh Rh Rh Rh Rh Rh Rh Rh Rh Rh Rh Rh Rh Rh Rh Rh Rh Rh Rh Rh Rh Rh Rh Rh Rh Rh Rh Rh Rh Rh Rh Rh Rh Rh Rh Rh Rh Rh Rh Rh Rh Rh Rh Rh Rh Rh Rh Rh Rh Rh Rh Rh Rh Rh Rh Rh Rh Rh Rh Rh Rh Rh Rh Rh Rh Rh Rh Rh Rh Rh Rh Rh Rh Rh Rh Rh Rh Rh Rh Rh Rh Rh Rh Rh Rh Rh Rh Rh Rh Rh Rh Rh Rh Rh Rh Rh Rh Rh Rh Rh Rh Rh Rh Rh Rh Rh Rh Rh Rh Rh Rh Rh Rh Rh Rh Rh Rh Rh Rh Rh Rh Rh Rh Rh Rh Rh Rh Rh Rh Rh Rh Rh Rh Rh Rh Rh Rh Rh Ge", "lowest_form_A": [[1.34, 3.24, 0.0], [2.69, 1.21, 1.27], [2.69, 1.21, 26.48], [2.69, 7.7, 0.0], [4.03, 5.67, 1.27], [4.03, 5.67, 26.48], [4.03, 12.15, 0.0], [5.38, 10.12, 1.27], [5.38, 10.12, 26.48], [5.38, 7.7, 0.0], [6.72, 5.67, 1.27], [6.72, 5.67, 26.48], [6.72, 12.15, 0.0], [8.06, 10.12, 1.27], [8.06, 10.12, 26.48], [8.06, 7.7, 0.0], [9.41, 5.67, 1.27], [9.41, 5.67, 26.48], [9.41, 12.15, 0.0], [10.75, 10.12, 1.27], [10.75, 10.12, 26.48], [2.68, 3.65, 2.33], [1.34, 1.63, 3.51], [1.34, 4.05, 4.65], [2.68, 2.03, 5.8], [1.34, 0.0, 6.95], [1.35, 2.43, 8.1], [2.69, 0.42, 9.24], [2.71, 2.85, 10.4], [1.36, 0.83, 11.57], [2.7, 1.24, 13.87], [1.35, 3.27, 15.03], [1.35, 0.82, 16.17], [2.7, 2.84, 17.34], [2.69, 0.41, 18.5], [1.35, 2.44, 19.64], [1.34, 0.0, 20.8], [2.68, 2.03, 21.95], [1.34, 4.05, 23.1], [1.34, 1.63, 24.24], [2.69, 3.65, 25.42], [4.03, 8.1, 2.33], [2.69, 6.08, 3.51], [2.68, 8.51, 4.65], [4.03, 6.48, 5.8], [2.69, 4.46, 6.95], [2.69, 6.89, 8.1], [4.03, 4.87, 9.27], [4.03, 7.3, 10.38], [2.7, 5.24, 11.58], [2.68, 7.72, 12.62], [4.03, 5.67, 13.87], [2.69, 7.7, 15.14], [2.69, 5.26, 16.17], [4.03, 7.29, 17.37], [4.03, 4.87, 18.5], [2.69, 6.89, 19.66], [2.69, 4.46, 20.8], [4.03, 6.48, 21.95], [2.69, 8.51, 23.1], [2.69, 6.08, 24.24], [4.03, 8.11, 25.42], [5.37, 12.56, 2.33], [4.03, 10.54, 3.51], [4.03, 12.96, 4.65], [5.37, 10.94, 5.8], [4.03, 8.91, 6.95], [4.04, 11.35, 8.09], [5.36, 9.32, 9.24], [5.35, 11.76, 10.4], [4.03, 9.77, 11.57], [5.37, 10.15, 13.86], [4.04, 12.18, 15.02], [4.03, 9.74, 16.16], [5.36, 11.75, 17.35], [5.37, 9.32, 18.51], [4.03, 11.35, 19.64], [4.03, 8.92, 20.8], [5.37, 10.94, 21.94], [4.03, 12.97, 23.1], [4.03, 10.54, 24.24], [5.37, 12.56, 25.42], [6.72, 8.11, 2.33], [5.38, 6.08, 3.51], [5.37, 8.51, 4.65], [6.72, 6.48, 5.8], [5.37, 4.46, 6.95], [5.37, 6.89, 8.09], [6.72, 4.86, 9.25], [6.71, 7.29, 10.38], [5.36, 5.25, 11.57], [5.36, 7.71, 12.62], [6.71, 5.66, 13.86], [5.37, 7.71, 15.14], [5.37, 5.27, 16.18], [6.72, 7.29, 17.38], [6.72, 4.86, 18.51], [5.38, 6.89, 19.66], [5.37, 4.46, 20.8], [6.72, 6.48, 21.95], [5.37, 8.51, 23.1], [5.37, 6.08, 24.24], [6.72, 8.11, 25.42], [8.06, 12.56, 2.33], [6.72, 10.54, 3.52], [6.72, 12.97, 4.65], [8.05, 10.94, 5.81], [6.71, 8.91, 6.94], [6.71, 11.34, 8.1], [8.05, 9.31, 9.25], [8.05, 11.75, 10.38], [6.7, 9.74, 11.56], [6.68, 12.16, 12.61], [8.05, 10.12, 13.87], [6.72, 12.16, 15.12], [6.71, 9.72, 16.19], [8.06, 11.75, 17.37], [8.06, 9.32, 18.51], [6.71, 11.35, 19.64], [6.72, 8.92, 20.8], [8.06, 10.94, 21.95], [6.72, 12.97, 23.09], [6.72, 10.54, 24.24], [8.06, 12.56, 25.42], [9.4, 8.11, 2.33], [8.06, 6.08, 3.52], [8.06, 8.51, 4.65], [9.41, 6.48, 5.81], [8.06, 4.46, 6.95], [8.06, 6.88, 8.09], [9.41, 4.86, 9.24], [9.41, 7.29, 10.37], [8.06, 5.27, 11.55], [8.07, 7.69, 12.61], [9.38, 5.67, 13.87], [8.05, 7.71, 15.14], [8.07, 5.27, 16.19], [9.41, 7.29, 17.36], [9.41, 4.86, 18.51], [8.07, 6.89, 19.65], [8.06, 4.46, 20.8], [9.41, 6.48, 21.95], [8.06, 8.51, 23.09], [8.06, 6.08, 24.24], [9.4, 8.11, 25.42], [10.75, 12.56, 2.33], [9.4, 10.54, 3.52], [9.4, 12.96, 4.66], [10.74, 10.94, 5.8], [9.4, 8.91, 6.95], [9.4, 11.34, 8.1], [10.75, 9.32, 9.25], [10.75, 11.74, 10.38], [9.4, 9.72, 11.56], [9.4, 12.17, 12.61], [10.76, 10.15, 13.87], [9.4, 12.16, 15.14], [9.41, 9.72, 16.18], [10.75, 11.74, 17.38], [10.75, 9.32, 18.5], [9.4, 11.35, 19.66], [9.41, 8.92, 20.8], [10.75, 10.94, 21.95], [9.41, 12.97, 23.09], [9.4, 10.54, 24.24], [10.75, 12.56, 25.42], [1.43, 3.25, 12.58]], "top_of_the_easiest_route_A": [[1.34, 3.24, 0.0], [2.69, 1.21, 1.27], [2.69, 1.21, 26.48], [2.69, 7.7, 0.0], [4.03, 5.67, 1.27], [4.03, 5.67, 26.48], [4.03, 12.15, 0.0], [5.38, 10.12, 1.27], [5.38, 10.12, 26.48], [5.38, 7.7, 0.0], [6.72, 5.67, 1.27], [6.72, 5.67, 26.48], [6.72, 12.15, 0.0], [8.06, 10.12, 1.27], [8.06, 10.12, 26.48], [8.06, 7.7, 0.0], [9.41, 5.67, 1.27], [9.41, 5.67, 26.48], [9.41, 12.15, 0.0], [10.75, 10.12, 1.27], [10.75, 10.12, 26.48], [2.69, 3.64, 2.33], [1.35, 1.62, 3.51], [1.35, 4.04, 4.65], [2.69, 2.01, 5.8], [1.36, -0.02, 6.95], [1.36, 2.41, 8.11], [2.7, 0.38, 9.24], [2.69, 2.8, 10.41], [1.36, 0.78, 11.56], [2.7, 1.1, 13.82], [1.34, 0.9, 16.16], [2.66, 2.89, 17.4], [2.67, 0.46, 18.52], [1.32, 2.46, 19.66], [1.33, 0.03, 20.81], [2.68, 2.04, 21.96], [1.33, 4.07, 23.1], [1.34, 1.64, 24.24], [2.68, 3.65, 25.42], [4.03, 8.1, 2.33], [2.69, 6.08, 3.51], [2.7, 8.49, 4.65], [4.04, 6.46, 5.8], [2.7, 4.44, 6.95], [2.7, 6.86, 8.09], [4.05, 4.83, 9.24], [4.04, 7.25, 10.37], [2.7, 5.2, 11.56], [2.71, 7.62, 12.62], [4.04, 5.64, 13.89], [2.66, 7.74, 15.15], [2.65, 5.38, 16.3], [4.01, 7.34, 17.38], [4.03, 4.9, 18.52], [2.67, 6.92, 19.67], [2.67, 4.48, 20.81], [4.02, 6.5, 21.96], [2.68, 8.52, 23.1], [2.68, 6.1, 24.24], [4.03, 8.11, 25.42], [5.38, 12.56, 2.33], [4.04, 10.53, 3.51], [4.04, 12.95, 4.65], [5.38, 10.92, 5.8], [4.04, 8.89, 6.94], [4.05, 11.32, 8.09], [5.39, 9.28, 9.24], [5.4, 11.71, 10.36], [4.05, 9.68, 11.54], [4.07, 12.1, 12.64], [5.39, 10.13, 13.87], [3.06, 12.3, 14.92], [3.99, 9.84, 16.15], [5.33, 11.78, 17.35], [5.35, 9.35, 18.5], [4.02, 11.38, 19.66], [4.02, 8.94, 20.81], [5.36, 10.96, 21.95], [4.02, 12.98, 23.1], [4.03, 10.55, 24.24], [5.37, 12.57, 25.42], [6.72, 8.1, 2.33], [5.38, 6.08, 3.51], [5.38, 8.49, 4.65], [6.73, 6.47, 5.8], [5.39, 4.43, 6.95], [5.39, 6.86, 8.09], [6.74, 4.83, 9.25], [6.74, 7.26, 10.38], [5.39, 5.23, 11.56], [5.39, 7.67, 12.61], [6.72, 5.66, 13.89], [5.35, 7.73, 15.14], [5.34, 5.26, 16.19], [6.7, 7.3, 17.37], [6.71, 4.88, 18.51], [5.36, 6.92, 19.66], [5.36, 4.48, 20.81], [6.71, 6.5, 21.95], [5.37, 8.52, 23.1], [5.37, 6.1, 24.24], [6.71, 8.11, 25.42], [8.06, 12.56, 2.33], [6.72, 10.53, 3.51], [6.73, 12.95, 4.65], [8.07, 10.92, 5.8], [6.73, 8.89, 6.94], [6.74, 11.32, 8.08], [8.08, 9.29, 9.24], [8.09, 11.72, 10.38], [6.74, 9.7, 11.55], [6.74, 12.13, 12.62], [8.07, 10.1, 13.89], [6.68, 12.18, 15.14], [6.68, 9.76, 16.19], [8.04, 11.77, 17.37], [8.03, 9.34, 18.51], [6.7, 11.38, 19.66], [6.7, 8.94, 20.81], [8.04, 10.96, 21.94], [6.71, 12.98, 23.1], [6.71, 10.55, 24.24], [8.06, 12.57, 25.42], [9.41, 8.1, 2.33], [8.07, 6.08, 3.51], [8.07, 8.49, 4.65], [9.42, 6.47, 5.8], [8.08, 4.44, 6.94], [8.08, 6.86, 8.09], [9.42, 4.84, 9.24], [9.44, 7.26, 10.39], [8.09, 5.24, 11.56], [8.09, 7.67, 12.63], [9.4, 5.71, 13.88], [8.06, 7.72, 15.16], [8.07, 5.3, 16.19], [9.41, 7.33, 17.36], [9.39, 4.91, 18.51], [8.05, 6.92, 19.66], [8.05, 4.48, 20.81], [9.4, 6.5, 21.95], [8.05, 8.53, 23.1], [8.06, 6.1, 24.24], [9.4, 8.11, 25.42], [10.75, 12.56, 2.33], [9.41, 10.53, 3.51], [9.41, 12.95, 4.65], [10.76, 10.92, 5.8], [9.42, 8.89, 6.95], [9.42, 11.32, 8.09], [10.76, 9.3, 9.25], [10.76, 11.71, 10.38], [9.43, 9.68, 11.57], [9.43, 12.12, 12.63], [10.78, 10.03, 13.92], [9.39, 12.19, 15.14], [9.4, 9.73, 16.2], [10.72, 11.82, 17.38], [10.71, 9.37, 18.52], [9.38, 11.38, 19.66], [9.39, 8.94, 20.81], [10.74, 10.96, 21.95], [9.4, 12.98, 23.1], [9.4, 10.55, 24.24], [10.74, 12.57, 25.42], [1.35, 3.21, 12.92]]}, "run_times": ["search for forms and paths on the learned potential PET-MAD, 22 runs (107 to 169 atoms): 2 to 1,359 s each on 8 vCPUs (AMD EPYC, Intel Xeon).", "search for forms and paths on the learned potential PET-MAD, 2 runs (167 to 169 atoms): 687 to 4,017 s each on 16 vCPUs (AMD EPYC, Intel Xeon).", "force constants on the learned potential PET-MAD, from which DFT's optimiser starts, 17 runs (167 to 169 atoms): 43 to 152 s each on 8 vCPUs (AMD EPYC, Intel Xeon).", "r²SCAN relaxations of forms, paths and saddles in the DFT code, 21 runs (167 to 169 atoms): 11 to 56 s each on one H100.", "r²SCAN single point, with a search for lower electronic states, in the DFT code, 22 runs (107 to 169 atoms): 34 to 102 s each on one H100.", "PBEsol stresses of the perfect crystal, for its lattice, in the DFT code (1 atoms): 6 s on 16 vCPUs (AMD EPYC).", "PBEsol single point, with a search for lower electronic states, in the DFT code, 8 runs (167 to 169 atoms): 30 to 40 s each on one H100.", "RPBE stresses of the perfect crystal, for its lattice, in the DFT code (1 atoms): 5 s on 16 vCPUs (AMD EPYC).", "RPBE single point, with a search for lower electronic states, in the DFT code, 7 runs (167 to 169 atoms): 33 to 42 s each on one H100.", "r²SCAN relaxations of forms, paths and saddles in the DFT code (167 atoms): 2,365 s on 16 vCPUs (AMD EPYC 9755).", "r²SCAN single point, with a search for lower electronic states, in the DFT code, 2 runs (108 to 168 atoms): 39 to 84 s each on one H200.", "RPBE single point, with a search for lower electronic states, in the DFT code (168 atoms): 39 s on one H200.", "r²SCAN relaxations of forms, paths and saddles in the DFT code, 4 runs (107 to 108 atoms): 132 to 488 s each on 8 vCPUs (AMD EPYC, AMD EPYC 9755).", "PBEsol single point, with a search for lower electronic states, in the DFT code, 4 runs (107 to 108 atoms): 139 to 458 s each on 8 vCPUs (AMD EPYC, AMD EPYC 9755).", "RPBE single point, with a search for lower electronic states, in the DFT code, 4 runs (107 to 108 atoms): 259 to 526 s each on 8 vCPUs (AMD EPYC, AMD EPYC 9755)."]}